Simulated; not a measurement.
{"formula": "Fr2TeS2", "space_group": "Cmc2_1", "property": "relaxed structure and formation energy", "method": {"name": "r²SCAN+rVV10", "program": "dft", "known_error": "On compounds with a large volume per atom in our tests, it missed measured formation enthalpies by 0.06 eV per atom and volumes by 1.7% on average."}, "notes": ["A learned potential took the relaxation's first steps, and DFT finished it. No distortion of lower symmetry was looked for, except any that an order of spins or orbitals brings, so the crystal may be unstable against one.", "The values with spin–orbit coupling rest on a further run, with no atom moved. All the others leave it out.", "The hull is built from a list of measured and predicted phases of these elements, in the same method. Most of those were relaxed by a learned potential and then loosely by DFT, which in a few left the potential's cell as it was.", "A label such as Fr1 counts that element's sites, in the structure's order.", "Our list of phases has no other structure of this formula, so none was compared.", "Nearly all the compounds of Fr from which the hull is built are copies of like elements' compounds, so a missing competing phase is likelier than usual.", "Francium has no stable isotope, so this crystal is radioactive.", "The gap in r²SCAN+rVV10 is typically 20 to 30% too narrow, by our tests."], "structure": {"cell": {"a": 7.781, "b": 11.631, "c": 8.235}, "sites": [["Fr", "4a", 0, 0.0667, 0], ["Fr", "4a", 0, 0.3994, 0.1955], ["Te", "4a", 0, 0.2799, 0.6545], ["S", "8b", 0.2369, 0.3318, 0.8293]], "relaxed_in": "r²SCAN+rVV10", "before_relaxation": {"source": "a guess, made by putting other elements into another crystal's structure, with its cell estimated from like compounds, by learned potentials and a fit to DFT's volumes", "space_group": "Cmc2_1", "cell": {"a": 8.082, "b": 11.565, "c": 8.426}, "sites": [["Fr", "4a", 0, 0.0671, 0], ["Fr", "4a", 0, 0.3966, 0.1947], ["Te", "4a", 0, 0.2796, 0.6554], ["S", "8b", 0.235, 0.3337, 0.8268]]}}, "values": {"formation_energy_eV_per_atom": -0.984, "energy_above_hull_meV_per_atom": 0, "band_gap_eV": 1.53, "gap_is_direct": true, "least_direct_gap_eV": 1.53, "density_g_per_cm3": 5.68, "volume_Å3_per_atom": 37.26, "magnetic_order": "none", "formation_energy_with_spin_orbit_eV_per_atom": -0.985, "band_gap_with_spin_orbit_eV": 1.49, "least_direct_gap_with_spin_orbit_eV": 1.52, "dimensions_of_bonding": 3, "is_polar": true, "nearest_neighbours_Å": {"Te–S": 2.42, "Fr–S": 3.55}, "neighbours": {"Fr1": "6 S (2 at 3.60, 2 at 3.69 and 2 at 3.86 Å), 2 Te at 3.77 and 4.23 Å and 1 Fr at 4.19 Å [2 more Te at 4.46 Å]", "Fr2": "6 S (2 at 3.55, 2 at 3.62 and 2 at 3.79 Å) and 2 Te at 3.75 and 4.03 Å [2 more Te at 4.43 Å]", "Te": "2 S at 2.42 Å (99° apart) and 4 Fr at 3.75 to 4.23 Å", "S": "1 Te at 2.42 Å and 6 Fr at 3.55 to 3.86 Å"}, "lowest_mixture_of_other_formulas": [{"formula": "Fr2TeS3", "space_group": "P2_1/c", "share_of_atoms": 0.6, "formation_energy_eV_per_atom": -0.872, "structure_is_by_analogy": true}, {"formula": "Fr2TeS", "space_group": "Pnma", "share_of_atoms": 0.4, "formation_energy_eV_per_atom": -1.057, "structure_is_by_analogy": true}], "energy_above_that_mixture_meV_per_atom": -38}, "notes_on_the_results": {"notes": ["The formation energy is relative to bcc Fr (a calculated form, as the solid has never been made), trigonal Te and orthorhombic S₈.", "The relaxed crystal is itself among the listed phases, one built by analogy with a form of Cs₂TeS₂.", "No moments survive from a start with parallel spins.", "The band gap is direct, at the zone-boundary point k = (0, 1, 0). The conduction bands are as low at a point near k = (0, 0.67, 0), to within 0.01 eV. Here k is in the reciprocal axes of the conventional cell."]}, "run_times": {"relaxation_and_ground_state": ["The learned potential PET-MAD, first guess at the structure, which DFT may not use (10 atoms): 9 s on 4 vCPUs (AMD EPYC).", "r²SCAN+rVV10 single point, 2 runs (10 atoms): 48 s (16 k-points) and 93 s (36 k-points, spin-polarised) on 4 vCPUs (Intel Xeon).", "r²SCAN+rVV10 relaxation, 2 runs (10 atoms): 38 s (128 k-points, 2 steps) and 90 s (36 k-points, 8 steps) on 16 vCPUs (Intel Xeon).", "r²SCAN+rVV10 single point with band energies (10 atoms, 36 k-points, bands at 44 k-points): 24 s on 16 vCPUs (Intel Xeon).", "r²SCAN+rVV10 single point with band energies (10 atoms, 36 k-points, bands at 12 k-points): 82 s on 4 vCPUs (Intel Xeon).", "r²SCAN+rVV10+SOC single point with band energies (10 atoms, 16 k-points, bands at 13 k-points): 67 s on 16 vCPUs (Intel Xeon).", "Together these used 74 vCPU-minutes."]}}